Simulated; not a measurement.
{"material": "I-42d CdSnP₂(100) on Pnma CaZrO₃(010)", "family": "junctions of semiconductors and insulators", "design": {"substrate": "CaZrO3", "film": "CdSnP2", "fit": 1}, "method": "One abrupt interface between two stoichiometric slabs in vacuum, at 0 K, with the film strained to the substrate. Indices are on the axes of each space group's standard setting. Each crystal was relaxed beforehand in r²SCAN+rVV10 in VASP. The learned potential PET-MAD ranked its faces and endings, and with D3 chose the arrangement, and but for magnetic metals and some other magnets set the film's thinning and inner displacements and each slab's far face, which DFT holds as they are. r²SCAN+rVV10 in our DFT code (PAW, 480 eV, dipole correction) relaxed up to 6 Å on each side of the interface, and the same atoms of each slab alone, for up to three pairs of endings. The values are those of the pair with the highest work of separation less the cost of its two cuts, which is the potential's less what the bare slabs gain in DFT. Band edges are those of the unstrained bulk crystals in HSE06, plus any spin–orbit shift from r²SCAN in VASP, lined up by the atoms' potentials in each slab's middle, and followed to the interface along any field there.", "check_against_measurements": {"summary": "The valence offsets were compared with published measurements on 103 pairs, whatever face was measured, and the conduction offsets on 40, many of them derived from measured gaps. They were 0.91 and 0.93 eV off (root mean square). Half of the valence offsets were within 0.38 eV, but 19 missed by over 1 eV, and the worst by 3.9 eV. Sorted afterwards, those with a face that is said to be made neutral by a partly filled plane, or with a warning of a field, did no better than predicting no change, and those with a gap of over 6 eV were about 1.2 eV off. The work and the dipole are unchecked. About a fifth of the library was added after this comparison: most of its magnets, ordered alloys and semimetals, every crystal of over 24 atoms, and those with Pr, Nd or a noble gas.", "properties": {"valence offset": {"bar": "missed, with a mean error in a change of 0.92 eV, against a bar of 0.35 and 1.76 for predicting no change", "least_change_taken_as_resolved": "0.95 eV"}, "conduction offset": {"bar": "missed, with a mean error in a change of 0.70 eV, against a bar of 0.35 and 1.42 for predicting no change", "least_change_taken_as_resolved": "0.95 eV"}}}, "warnings": ["Nothing tests how far the two crystals would react in time, or whether this interface could be grown. Other faces, endings or oxygen contents can give very different values."], "caution": "Some of these results are doubtful; see the notes after them.", "substrate": {"formula": "CaZrO3", "space_group": "Pnma", "lattice_lengths_A": [5.766, 7.999, 5.572], "face": "(010)", "cells_in_the_ending": 1, "outer_planes_before_relaxing": "O₂, Zr₂ at 0.5 Å, O₂ at 0.9 Å, Ca₂O₂ at 2.5 Å", "on_the_relaxed_bare_face": "each element's outermost atom lies at a depth of 0.0 Å for O, 0.4 Å for Zr and 2.2 Å for Ca", "hse06_gap_eV": 5.63, "r2scan_rvv10_gap_without_spin_orbit_coupling_eV": 4.57, "spin_orbit_coupling_included": true, "bare_ionisation_energy_eV": 7.04, "bare_electron_affinity_eV": 1.41}, "film": {"formula": "CdSnP2", "space_group": "I-42d", "lattice_lengths_A": [5.911, 5.911, 11.564], "face": "(100)", "cells_in_the_ending": 1, "outer_planes_before_relaxing": "P₂, Cd₂Sn₂ at 1.5 Å, P₄ at 3.0 Å (the cut goes through a plane of P₄, and leaves it partly filled, with P₂)", "on_the_relaxed_bare_face": "each element's outermost atom lies at a depth of 0.0 Å for P, 1.5 Å for Sn and 1.7 Å for Cd", "note": "The lattice lengths are the unstrained crystal's, and the bare levels the strained film's.", "hse06_gap_eV": 1.2, "r2scan_rvv10_gap_without_spin_orbit_coupling_eV": 0.82, "spin_orbit_coupling_included": true, "bare_ionisation_energy_eV": 5.44, "bare_electron_affinity_eV": 4.24}, "fit": "1 cell of CdSnP₂(100) on 2 of CaZrO₃(010), with [010] along [100], in 64.3 Å² and 164 atoms; the film is strained by −2.5% and −3.6% in the plane and +3.6% along its normal", "values": {"valence_offset_eV": 2.79, "conduction_offset_eV": -1.65, "work_of_separation_J_per_m2": 0.62, "shortest_distance_across_A": 1.66, "interface_dipole_eV": 1.18, "alignment": "straddling (type I), with the lower conduction edge in CdSnP₂ and the higher valence edge in CdSnP₂"}, "standard_errors": {"work_of_separation_J_per_m2": 0.07, "valence_offset_eV": 0.27, "conduction_offset_eV": 0.27, "interface_dipole_eV": 0.87, "shortest_distance_across_A": 0.01}, "definitions": {"valence_offset_eV": "The film's valence edge less the substrate's.", "conduction_offset_eV": "The film's conduction edge less the substrate's.", "work_of_separation_J_per_m2": "The energy to part the interface into two relaxed slabs, with the film still strained.", "shortest_distance_across_A": "The shortest distance between an atom of the substrate and one of the film.", "interface_dipole_eV": "How far joining raises the film's levels against the substrate's, from where a common vacuum level puts them.", "standard_errors": "Rough allowances for tied endings, a field in a slab, charge in r²SCAN's bands or a semimetal's gap on the k-mesh. They aren't statistical, and leave out the method's own error."}, "search": ["the learned potential PET-MAD, with D3's dispersion, relaxed 32 placings of 2 pairs of endings, and has a work of separation of 0.64 J/m² for this one", "CaZrO₃ ends, before relaxing and in one cell of its face, in O₂, Zr₂ at 0.5 Å, O₂ at 0.9 Å, Ca₂O₂ at 2.5 Å", "CdSnP₂ ends, before relaxing and in one cell of its face, in P₂, Cd₂Sn₂ at 1.5 Å, P₄ at 3.0 Å (the cut goes through a plane of P₄, and leaves it partly filled, with P₂)"], "other_endings": ["in the same DFT with CaZrO₃ ending in Ca₂O₂, O₂ at 1.5 Å, Zr₂ at 2.0 Å, O₂ at 2.5 Å, which ranks 0.15 J/m² behind: valence offset +3.34 eV, conduction offset −1.10 eV, dipole +2.93 eV and work of separation 0.48 J/m², with a bare ionisation energy of 5.85 eV for CaZrO₃ and P–O nearest across (its joined cell's furthest atom, of P, moved 0.88 Å; less sure, for the start of a reaction or of mixing)", "another pair of endings ties with the first, in this ranking or in the potential's alone, so its values could have come first"], "bonding": "shortest distance across 1.66 Å (P–O, the film's atom first); contacts within 1.17 times their covalent radii and 0.7 Å of both atoms' shortest: P–O 1.6 per nm² at 1.66 Å, P–Zr 3.1 per nm² at 2.83–2.84 Å", "structure": {"cell_A": [[0.0, 5.766, 0.0], [-11.144, 0.0, 0.0], [0.0, 0.0, 57.6]], "symbols": "Ca Ca O O O O Zr Zr O O Ca Ca O O O O Zr Zr O O Ca Ca O O O O Zr Zr O O Ca Ca O O O O Zr Zr O O Ca Ca O O O O Zr Zr O O Ca Ca O O O O Zr Zr O O Ca Ca O O O O Zr Zr O O Ca Ca O O O O Zr Zr O O Ca Ca O O O O Zr Zr O O Ca Ca O O O O Zr Zr O O P P Cd Cd Sn Sn P P P P Cd Cd Sn Sn P P P P Cd Cd Sn Sn P P P P Cd Cd Sn Sn P P P P Cd Cd Sn Sn P P P P Cd Cd Sn Sn P P P P Cd Cd Sn Sn P P P P Cd Cd Sn Sn P P", "substrate_atoms": 100, "positions_from_the_learned_potential_A": [[-2.64, 0.35, 6.81], [-5.71, 3.23, 6.81], [-2.25, 2.58, 6.63], [-0.53, 5.46, 6.63], [-4.53, 1.76, 8.15], [-3.83, 4.64, 8.15], [-5.55, 0.01, 8.56], [-2.81, 2.89, 8.56], [-1.03, 3.95, 8.98], [-1.75, 1.06, 8.99], [-2.73, 5.46, 10.61], [-0.06, 2.58, 10.61], [-3.38, 3.13, 10.61], [-4.98, 0.25, 10.61], [-1.69, 1.15, 12.14], [-1.1, 4.03, 12.14], [-2.79, 2.88, 12.59], [-5.57, 0.0, 12.59], [-3.88, 4.61, 13.04], [-4.48, 1.73, 13.04], [-2.86, 0.3, 14.59], [-5.5, 3.18, 14.59], [-2.19, 2.64, 14.59], [-0.6, 5.53, 14.59], [-4.48, 1.73, 16.14], [-3.88, 4.61, 16.14], [-5.57, 0.0, 16.59], [-2.79, 2.88, 16.59], [-1.1, 4.03, 17.04], [-1.69, 1.15, 17.04], [-2.71, 5.46, 18.59], [-0.08, 2.58, 18.59], [-3.38, 3.12, 18.59], [-4.97, 0.24, 18.59], [-1.67, 1.15, 20.16], [-1.11, 4.05, 20.08], [-2.79, 2.88, 20.58], [-5.58, 0.01, 20.58], [-3.89, 4.63, 21.03], [-4.51, 1.77, 20.94], [-2.88, 0.27, 22.61], [-5.46, 3.24, 22.53], [-2.21, 2.73, 22.58], [-0.63, 5.42, 22.58], [-4.4, 1.64, 23.74], [-4.03, 4.49, 24.16], [-5.52, 0.21, 24.54], [-2.78, 2.88, 24.58], [-1.14, 3.93, 25.11], [-1.76, 1.07, 24.71], [-8.22, 0.35, 6.81], [-0.14, 3.23, 6.81], [-7.82, 2.58, 6.63], [-6.11, 5.46, 6.63], [-10.1, 1.76, 8.15], [-9.4, 4.64, 8.15], [-11.12, 0.01, 8.56], [-8.38, 2.89, 8.56], [-6.61, 3.95, 8.98], [-7.32, 1.06, 8.99], [-8.3, 5.46, 10.61], [-5.63, 2.58, 10.61], [-8.95, 3.13, 10.61], [-10.55, 0.25, 10.61], [-7.26, 1.15, 12.14], [-6.67, 4.03, 12.14], [-8.36, 2.88, 12.59], [0.0, 0.0, 12.59], [-9.45, 4.61, 13.04], [-10.05, 1.73, 13.04], [-8.43, 0.3, 14.59], [-11.07, 3.18, 14.59], [-7.76, 2.64, 14.59], [-6.17, 5.53, 14.59], [-10.05, 1.73, 16.14], [-9.45, 4.61, 16.14], [0.0, 0.0, 16.59], [-8.36, 2.88, 16.59], [-6.67, 4.03, 17.04], [-7.26, 1.15, 17.04], [-8.28, 5.46, 18.59], [-5.65, 2.58, 18.59], [-8.96, 3.12, 18.59], [-10.55, 0.24, 18.59], [-7.27, 1.16, 20.11], [-6.69, 4.04, 20.14], [-8.37, 2.86, 20.59], [-11.12, 5.73, 20.56], [-9.46, 4.6, 21.04], [-10.05, 1.7, 21.07], [-8.44, 0.14, 22.73], [-11.08, 3.06, 22.64], [-7.76, 2.73, 22.61], [-6.17, 5.52, 22.6], [-9.99, 1.5, 24.16], [-9.63, 4.39, 24.1], [-0.19, 5.66, 24.49], [-8.42, 2.76, 24.52], [-6.77, 4.18, 25.1], [-7.27, 1.13, 24.83], [-0.81, 4.11, 50.97], [-10.42, 2.54, 50.88], [-6.47, 5.61, 49.02], [-2.56, 3.54, 49.24], [-0.08, 0.37, 49.45], [-8.49, 3.64, 49.47], [-9.99, 4.72, 47.79], [-7.36, 1.91, 47.94], [-1.67, 1.61, 47.91], [-4.44, 4.6, 47.88], [-0.25, 3.14, 46.39], [-8.6, 0.38, 46.3], [-5.85, 3.13, 46.37], [-3.04, 0.29, 46.34], [-4.43, 1.74, 44.89], [-1.63, 4.65, 44.82], [-7.23, 4.61, 44.82], [-10.0, 1.74, 44.75], [-5.8, 0.3, 43.3], [-3.06, 3.19, 43.29], [-0.27, 0.31, 43.29], [-8.59, 3.18, 43.29], [-10.0, 4.63, 41.82], [-7.21, 1.77, 41.76], [-1.66, 1.72, 41.76], [-4.43, 4.63, 41.69], [-0.23, 3.18, 40.23], [-8.63, 0.31, 40.23], [-5.84, 3.19, 40.22], [-3.02, 0.3, 40.22], [-4.43, 1.74, 38.76], [-1.63, 4.65, 38.7], [-7.23, 4.61, 38.7], [-10.0, 1.74, 38.63], [-5.8, 0.3, 37.17], [-3.06, 3.19, 37.17], [-0.27, 0.31, 37.16], [-8.59, 3.18, 37.16], [-10.0, 4.63, 35.7], [-7.21, 1.77, 35.64], [-1.66, 1.72, 35.64], [-4.43, 4.63, 35.57], [-0.23, 3.18, 34.11], [-8.63, 0.31, 34.11], [-5.84, 3.19, 34.1], [-3.02, 0.3, 34.1], [-4.43, 1.74, 32.64], [-1.63, 4.65, 32.57], [-7.23, 4.61, 32.58], [-10.0, 1.74, 32.5], [-5.8, 0.29, 31.1], [-3.07, 3.18, 31.07], [-0.26, 0.35, 31.02], [-8.66, 3.22, 31.02], [-10.07, 4.64, 29.45], [-7.2, 1.78, 29.6], [-1.68, 1.72, 29.49], [-4.43, 4.65, 29.54], [-0.9, 3.66, 28.03], [-8.2, 0.08, 28.13], [-5.61, 3.0, 28.12], [-2.78, 0.01, 28.01], [-4.19, 1.57, 26.66], [-7.4, 3.99, 26.64]], "relaxed_positions_A": [[-2.64, 0.35, 6.81], [-5.71, 3.23, 6.81], [-2.25, 2.58, 6.63], [-0.53, 5.46, 6.63], [-4.53, 1.76, 8.15], [-3.83, 4.64, 8.15], [-5.55, 0.01, 8.56], [-2.81, 2.89, 8.56], [-1.03, 3.95, 8.98], [-1.75, 1.06, 8.99], [-2.73, 5.46, 10.61], [-0.06, 2.58, 10.61], [-3.38, 3.13, 10.61], [-4.98, 0.25, 10.61], [-1.69, 1.15, 12.14], [-1.1, 4.03, 12.14], [-2.79, 2.88, 12.59], [-5.57, 0.0, 12.59], [-3.88, 4.61, 13.04], [-4.48, 1.73, 13.04], [-2.86, 0.3, 14.59], [-5.5, 3.18, 14.59], [-2.19, 2.64, 14.59], [-0.6, 5.53, 14.59], [-4.48, 1.73, 16.14], [-3.88, 4.61, 16.14], [-5.57, 0.0, 16.59], [-2.79, 2.88, 16.59], [-1.1, 4.03, 17.04], [-1.69, 1.15, 17.04], [-2.71, 5.46, 18.59], [-0.08, 2.58, 18.59], [-3.38, 3.12, 18.59], [-4.97, 0.24, 18.59], [-1.68, 1.15, 20.17], [-1.11, 4.05, 20.08], [-2.79, 2.89, 20.58], [-5.58, 0.02, 20.58], [-3.9, 4.63, 21.03], [-4.51, 1.77, 20.94], [-2.88, 0.29, 22.6], [-5.47, 3.25, 22.55], [-2.2, 2.75, 22.59], [-0.64, 5.41, 22.59], [-4.4, 1.65, 23.74], [-4.03, 4.5, 24.18], [-5.52, 0.22, 24.54], [-2.78, 2.88, 24.58], [-1.13, 3.93, 25.21], [-1.77, 1.06, 24.72], [-8.22, 0.35, 6.81], [-0.14, 3.23, 6.81], [-7.82, 2.58, 6.63], [-6.11, 5.46, 6.63], [-10.1, 1.76, 8.15], [-9.4, 4.64, 8.15], [-11.12, 0.01, 8.56], [-8.38, 2.89, 8.56], [-6.61, 3.95, 8.98], [-7.32, 1.06, 8.99], [-8.3, 5.46, 10.61], [-5.63, 2.58, 10.61], [-8.95, 3.13, 10.61], [-10.55, 0.25, 10.61], [-7.26, 1.15, 12.14], [-6.67, 4.03, 12.14], [-8.36, 2.88, 12.59], [0.0, 0.0, 12.59], [-9.45, 4.61, 13.04], [-10.05, 1.73, 13.04], [-8.43, 0.3, 14.59], [-11.07, 3.18, 14.59], [-7.76, 2.64, 14.59], [-6.17, 5.53, 14.59], [-10.05, 1.73, 16.14], [-9.45, 4.61, 16.14], [0.0, 0.0, 16.59], [-8.36, 2.88, 16.59], [-6.67, 4.03, 17.04], [-7.26, 1.15, 17.04], [-8.28, 5.46, 18.59], [-5.65, 2.58, 18.59], [-8.96, 3.12, 18.59], [-10.55, 0.24, 18.59], [-7.26, 1.16, 20.1], [-6.69, 4.04, 20.14], [-8.36, 2.85, 20.59], [-11.13, 5.73, 20.57], [-9.47, 4.58, 21.05], [-10.04, 1.69, 21.07], [-8.45, 0.13, 22.74], [-11.06, 3.06, 22.63], [-7.77, 2.72, 22.61], [-6.17, 5.53, 22.6], [-10.0, 1.49, 24.17], [-9.65, 4.38, 24.11], [-0.2, 5.65, 24.51], [-8.44, 2.75, 24.53], [-6.77, 4.19, 25.07], [-7.27, 1.13, 24.85], [-0.81, 4.15, 50.92], [-10.42, 2.58, 50.83], [-6.47, 5.65, 48.97], [-2.55, 3.58, 49.19], [-0.08, 0.41, 49.39], [-8.49, 3.68, 49.42], [-9.98, 4.76, 47.73], [-7.36, 1.95, 47.89], [-1.66, 1.65, 47.86], [-4.43, 4.64, 47.83], [-0.25, 3.18, 46.33], [-8.6, 0.42, 46.25], [-5.85, 3.17, 46.32], [-3.04, 0.33, 46.29], [-4.43, 1.78, 44.84], [-1.63, 4.69, 44.77], [-7.22, 4.65, 44.77], [-10.0, 1.79, 44.7], [-5.8, 0.34, 43.24], [-3.06, 3.23, 43.24], [-0.26, 0.35, 43.24], [-8.59, 3.22, 43.24], [-10.0, 4.67, 41.77], [-7.2, 1.81, 41.71], [-1.65, 1.76, 41.71], [-4.43, 4.67, 41.64], [-0.22, 3.22, 40.18], [-8.63, 0.35, 40.18], [-5.84, 3.23, 40.17], [-3.02, 0.34, 40.17], [-4.43, 1.78, 38.71], [-1.63, 4.69, 38.65], [-7.22, 4.65, 38.65], [-10.0, 1.79, 38.58], [-5.8, 0.34, 37.12], [-3.06, 3.23, 37.12], [-0.26, 0.35, 37.11], [-8.59, 3.22, 37.11], [-10.0, 4.67, 35.65], [-7.2, 1.81, 35.59], [-1.65, 1.76, 35.59], [-4.43, 4.67, 35.52], [-0.22, 3.22, 34.06], [-8.63, 0.35, 34.06], [-5.84, 3.23, 34.05], [-3.02, 0.34, 34.05], [-4.43, 1.78, 32.59], [-1.63, 4.69, 32.52], [-7.22, 4.65, 32.52], [-10.0, 1.79, 32.45], [-5.8, 0.33, 31.06], [-3.03, 3.19, 31.01], [-0.24, 0.37, 30.96], [-8.66, 3.27, 30.98], [-10.07, 4.66, 29.38], [-7.21, 1.81, 29.55], [-1.62, 1.77, 29.42], [-4.42, 4.68, 29.52], [-0.9, 3.69, 27.85], [-8.2, 0.11, 28.06], [-5.6, 3.03, 28.1], [-2.76, 0.03, 27.99], [-4.19, 1.58, 26.65], [-7.39, 4.0, 26.6]], "largest_force_eV_per_A": 0.059}, "notes_on_the_results": {"known_limit": "Our DFT code often warns that a k-mesh, which is shifted off Γ, lacks the crystal's symmetry. For 107 bulk crystals with that warning, the HSE06 gaps were within 0.1 eV of VASP's. Its effect on the slabs is untested. ", "warnings": ["CdSnP₂'s bare levels, and so the dipole, are those of its partly filled plane, and may be far from a real surface's. So may the line-up, where the crystals hardly bond."]}, "run_times": ["structure search with the learned potential PET-MAD and D3 (164 atoms): 325 s on 16 vCPUs (AMD EPYC).", "r²SCAN+rVV10 potentials and edges of a bulk crystal in our DFT code, 2 runs (8 to 20 atoms): 6 to 12 s each on 16 vCPUs (AMD EPYC).", "HSE06 band edges of a bulk crystal in our DFT code (20 atoms): 22 s on 60 vCPUs (AMD EPYC).", "HSE06 band edges of a bulk crystal in our DFT code (8 atoms): 9 s on 16 vCPUs (AMD EPYC).", "r²SCAN+rVV10 relaxation of a slab in our DFT code, 5 runs (64 to 164 atoms): 95 to 2,642 s each on 16 vCPUs (Intel Xeon).", "r²SCAN+rVV10 single point of a slab in our DFT code, 5 runs (64 to 164 atoms): 50 to 378 s each on 16 vCPUs (Intel Xeon)."]}